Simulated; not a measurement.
{"reaction": "NbF5 + CH3SH → Nb(CH3S)F4 + HF", "what": "Protolysis in the gas: the CH3S of CH3SH takes the place of F on Nb, and that leaves with its H.", "about": "One reaction of two uncharged molecules in the gas. The first is a precursor for atomic layer or chemical vapour deposition, a fragment of one or the product of its earlier exchanges, and the other a co-reactant, etchant, by-product or radical that it may meet. Such reactions run where doses overlap, and are only analogues of those on a surface. The reaction was listed by rule, so the same pair may react faster in another way, and its molecules may never have been made. Each is taken as a monomer, though some, such as BH3 and many of Al's, dimerise. Formulas show which atoms are joined, and no multiple bonds.", "method": {"program": "PySCF 2.15.1, in Gaussian basis sets with density fitting. Elements beyond Kr have scalar-relativistic core potentials, and lighter ones no relativity.", "search": "The learned potential OrbMol-v2 searched each molecule's shapes, conformers and spins. It sought the path from random guesses with the bonds half made, and by drawing the free molecules together, and followed each saddle down on both sides. Isomers of one complex are taken to interconvert freely.", "structures": "The lowest few forms of each molecule and the lowest path's saddles were relaxed in ωB97X-D3(BJ), in def2-TZVP with def2-SVP on C and H. So were that path's intermediates, and the reactants' complex and the deepest one where the potential binds them by over 34 kJ/mol, in one whole spin. That functional also gave the harmonic vibrations (by finite differences), the dipoles, the Mayer bond orders and the Hirshfeld charges, whose free atoms are spherical, spin-restricted Hartree–Fock ones.", "energies": "Single points on those structures in def2-TZVPD, with no counterpoise correction. ωB97M-V is the main method, and each molecule has the spin that is lowest in it. Open shells are unrestricted, and so is a singlet saddle, pair's complex or molecule with a partly filled d shell, where ωB97X-D3(BJ) finds that lower. Those states were tested for stability only in that functional, from which the others start. The d⁰ molecules of Cr, Ru and Os were tested too, unless a doubt says otherwise, but are taken as open shells only where all four functionals prefer that by 8 kJ/mol or more, since exact exchange favours it. Other singlet molecules are restricted and untested. r²SCAN has no exact exchange, and usually puts barriers too low. Spin–orbit coupling is left out, but for the levels of free O, OH and halogen atoms, which are from separate first-order PBE0 runs in our DFT code.", "CCSD(T)": "On restricted Hartree–Fock orbitals with a frozen core, in def2-TZVPP, plus MP2's change on going to def2-QZVPP. It isn't extrapolated to a complete basis. Transition metals' outer s and p shells, and the d shells of Ga to Br and In to I, are correlated in these valence bases with no counterpoise correction, which overbinds their saddles and complexes (by up to 26 kJ/mol, or 39%, in a few tests in MP2).", "thermal_terms": "Ideal gases at 1 bar, of rigid rotors with unscaled harmonic vibrations, each in one conformer. The entropy of modes under about 100 cm⁻¹ is damped by Grimme's formula. All the methods share these terms.", "rates": "Transition-state theory from the free reactants over each saddle, with Eckart's tunnelling. That is in series with their meeting, as hard spheres 5 Å across, and with the products' parting, by detailed balance with such a meeting (or for a single product, with its falling apart at kT/h). They're forward rates, in the limit of high pressure, with any complex in a steady state. An error of 10 kJ/mol changes one eightfold at 300 °C. The shared entropies' error can be tenfold too, and isn't in the spread."}, "known_errors": ["Against measurements on small molecules, ωB97M-V missed three of our five marks. Its reaction enthalpies are off by 7 kJ/mol on average (8%) in 27 cases with no transition metal, which passed, and by 20 (24%) in 14 with one, which missed. Its 16 rates of abstraction are off threefold on average, which passed. Its 12 other rates are off twentyfold, and their changes between like cases by 106%, which missed. The worst are its only two of transition metals: Ti(NMe2)4 with NH3 is ten million times too slow, for no known reason, and Fe(CO)4 with H2, which changes spin, 20,000 times too fast. Its 20 activation energies are off by 7 kJ/mol (42%), which missed. In that order CCSD(T), which lacks that Ti case, is off by 6%, 16%, elevenfold, eightfold and 21%. Four more cases have no calculated rate. Nearly all the rates are of silanes and germanes, and none is of Mo, W, Ru, Rh or Ir, nor of an exchange between centres, a silylation, an addition to an oxo or a transfer of O.", "In 47 random cases with a rate, most of them small, a separate search from other random starts gave one over ten times higher in 1 (2%), by 300,000 times, and over ten times lower in 2.", "DFT refines only the potential's lowest saddle for a stage, unless that fails. "], "molecules": {"NbF5": {"spin": "singlet", "reacting_bonds": ["Nb–F 1.87 Å, order 0.93"], "charges_e": ["Nb +1.16"], "dipole_D": 0.01, "symmetry_number": 6}, "CH3SH": {"spin": "singlet", "reacting_bonds": ["H–S 1.34 Å, order 0.98"], "dipole_D": 1.59, "symmetry_number": 1}, "Nb(CH3S)F4": {"spin": "singlet", "reacting_bonds": ["Nb–S 2.33 Å, order 1.23"], "charges_e": ["Nb +1.00"], "dipole_D": 2.3, "symmetry_number": 1}, "HF": {"spin": "singlet", "reacting_bonds": ["H–F 0.93 Å, order 0.97"], "dipole_D": 1.9, "symmetry_number": 1}}, "reaction_enthalpy_at_298_K_kJ_mol": {"ωB97M-V": 58.7, "PW6B95-D3(BJ)": 48.4, "PBE0-D3(BJ)": 47.2, "r²SCAN-D4": 56.4, "CCSD(T)": 47.6, "range": "11.5 kJ/mol, 22% of their mean size", "signs": "agree"}, "of_which_zero_point_kJ_mol": 0.5, "reaction_entropy_at_298_K_J_mol_K": -12.0, "ωB97M-V_reaction_free_energy_at_1_bar_kJ_mol": {"100 °C": 63.5, "200 °C": 64.8, "300 °C": 66.0, "400 °C": 67.1}, "paths": [{"whole_spin": "singlet", "tries": 192, "path": "The lowest found. A lower one may exist.", "stages": [{"saddle_between": "the reactants' complex and the products' complex, by descents in DFT", "imaginary_mode_cm-1": "635i", "enthalpy_over_the_free_reactants_at_298_K_kJ_mol": {"ωB97M-V": 34.2, "PW6B95-D3(BJ)": 31.7, "PBE0-D3(BJ)": 23.5, "r²SCAN-D4": 18.4, "CCSD(T)": 31.7, "range": "15.8 kJ/mol, 57% of their mean size", "signs": "agree"}, "of_which_zero_point_kJ_mol": -1.1, "entropy_at_298_K_J_mol_K": -161.2, "parting": ["Nb–F 2.17 Å, order 0.41", "H–S 1.65 Å, order 0.46"], "forming": ["Nb–S 2.53 Å, order 0.80", "H–F 1.15 Å, order 0.46"], "charge_on_the_first_reactants_atoms_e": -0.09, "structure_Å": "Nb 0.00 0.00 0.00; F -1.61 -0.69 0.54; F 0.74 0.71 1.52; F -0.79 1.58 -0.61; F 1.88 0.73 -0.81; F 0.84 -1.66 0.06; C -0.52 0.86 -3.36; H -0.30 0.73 -4.43; H -0.11 1.81 -3.01; H -1.61 0.86 -3.21; S 0.22 -0.53 -2.47; H 1.50 0.23 -1.77"}], "lowest_complexes_found": [{"what": "the reactants' complex", "enthalpy_over_the_free_reactants_at_298_K_kJ_mol": {"ωB97M-V": -68.5, "PW6B95-D3(BJ)": -68.0, "PBE0-D3(BJ)": -67.1, "r²SCAN-D4": -69.5, "range": "2.4 kJ/mol, 4% of their mean size", "signs": "agree"}, "entropy_at_298_K_J_mol_K": -149.4, "parting": ["Nb–F 1.87 Å, order 0.92", "H–S 1.34 Å, order 0.95"], "forming": ["Nb–S 2.72 Å, order 0.49", "H–F 2.74 Å, order 0.00"], "charge_on_the_first_reactants_atoms_e": -0.26}]}], "rates": {"°C": [100, 200, 300, 400], "log10_rate_constant_cm3_per_molecule_and_s": {"ωB97M-V": [-19.7, -18.5, -17.6, -17.0], "PW6B95-D3(BJ)": [-19.3, -18.2, -17.4, -16.8], "PBE0-D3(BJ)": [-18.2, -17.3, -16.7, -16.2], "r²SCAN-D4": [-18.0, -16.8, -16.2, -15.8], "CCSD(T)": [-19.3, -18.2, -17.4, -16.8], "range": [1.7, 1.7, 1.4, 1.2]}, "ωB97M-V_log10_chance_per_collision": [-10.2, -9.1, -8.3, -7.7], "ωB97M-V_limited_at_300_°C_by": "a saddle", "ωB97M-V_tunnelling_factor_at_the_highest_saddle": [1.0, 1.0, 1.0, 1.0]}, "run_times": ["search over shapes, conformers and spins, with the learned potential OrbMol-v2, 4 runs (2 to 10 atoms): 12 to 34 s each on 4 vCPUs (AMD EPYC).", "ωB97X-D3(BJ) relaxations and vibrations, and single points in four functionals, in PySCF, 2 runs (6 to 10 atoms): 133 to 384 s each on 8 vCPUs (AMD EPYC).", "ωB97X-D3(BJ) relaxations and vibrations, and single points in four functionals, in PySCF, 2 runs (2 to 6 atoms): 10 to 39 s each on 4 vCPUs (AMD EPYC).", "search for a reaction's path, with the learned potential OrbMol-v2, 2 runs (12 atoms): 224 to 696 s each on 16 vCPUs (AMD EPYC).", "ωB97X-D3(BJ) saddle search and vibrations, and single points in four functionals, in PySCF (12 atoms): 2,179 s on 8 vCPUs (AMD EPYC).", "ωB97X-D3(BJ) relaxation of a complex, its vibrations, and single points in four functionals, in PySCF (12 atoms): 1,125 s on 8 vCPUs (AMD EPYC).", "CCSD(T) in a triple-zeta basis, and MP2 in that and a quadruple-zeta one, in PySCF, 2 runs (10 to 12 atoms): 1,968 to 2,460 s each on 16 vCPUs (AMD EPYC).", "CCSD(T) in a triple-zeta basis, and MP2 in that and a quadruple-zeta one, in PySCF (6 atoms): 463 s on 8 vCPUs (AMD EPYC).", "CCSD(T) in a triple-zeta basis, and MP2 in that and a quadruple-zeta one, in PySCF, 2 runs (2 to 6 atoms): 4 to 28 s each on 4 vCPUs (AMD EPYC)."]}